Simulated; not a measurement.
{"property": "local vibrational modes of a defect", "host": "α-Al₂O₃", "formula": "Al2O3", "defect": "C on a site of Al paired with C on a site of Al", "symbol": "C_Al–C_Al", "charge": "+4", "space_group_of_the_host": "R-3c", "series": ["Local modes of C on a site of Al paired with another defect, in α-Al₂O₃", "Local modes of C_Al–C_Al in α-Al₂O₃, by charge", "Local modes of C_Al–C_Al(+4) across hosts"], "method": "Every value is calculated by DFT, and not measured, in the plane-wave PAW program VASP 6.6.1, and is in the meta-GGA r²SCAN unless it's under another method's name. The cell has 80 sites, on the lattice of r²SCAN in our DFT code, with one mean-value k-point, a cutoff of 500 eV and the PAW files Al, C_GW_new and O_GW_new. Its charge has a uniform background, and its forces no correction for that. Each run began with a rough one in PBEsol, from neutral atoms, whose mismatch in charge can set off a BRMIX warning there. The form and spin that it starts from were the lowest at this charge in HSE06, in a search of many sites, shapes and spins in our DFT code, on an earlier build, in which this charge is stable for some Fermi levels. That leaves out states whose carrier spreads into the host's bands. Such a search misses a lower form in about 4% of cases. r²SCAN relaxed that start, and moved each light atom (C#2 and C#1) by ±0.02 Å along three axes. The other force constants began as the perfect supercell's in r²SCAN, with guessed springs for new bonds. Those that a local mode needs were then calculated, by further moves along it, until at least 95% of it lay along calculated moves. That analysis is by our own code. To compare methods, the screened hybrid HSE06 and the GGAs PBEsol and RPBE were each set to relax the defect in that cell, and to move it there along the highest of those modes, up to three (only the highest of a degenerate set), allowing for a small change in their shape. All keep that one lattice. Each method's own would change its values. There is no dispersion term, spin–orbit coupling, temperature or zero-point expansion of the lattice.", "lab_check": "For modes of heavier atoms, r²SCAN passed a check against 45 measured lines in semiconductors, with none in an oxide. It found no mode for one. Its harmonic values of the rest were 2.0% off on average and 9% at worst, and its changes between defects in one host were 8% off, with the right sign in 269 of the 270 that were over 3%. HSE06 was about 2% off, and PBEsol and RPBE 3 to 4% too low. Over both H and heavier atoms, 45 isotope shifts were 4.6% off. Most of the measured lines were read in abstracts, reviews and tables, and no mode in a gap of the host's bands was among them.", "known_error": "In 95 defects in oxides, nitrides and other crystals with wide gaps, a cell of about twice this size changed local modes by 0.5% on average and 2.6% at most, but for one that relaxed otherwise. A 2×2×2 k-mesh changed those of about 120 defects by 0.2% on average and 3% at most. Harder PAW files at 950 eV changed 115 defects' modes by 0.5% on average and 7% at most. Moving every atom changed three defects' by at most 0.2%. A mode near a band's edge can count as local in one cell and not in another, and one can be missed if it's weakly localised, above all in a gap, or if it lies mostly on a displaced neighbour. Under 1,000 cm⁻¹ HSE06's values, which come from its forces, are now and then rough. ", "definitions": "A local mode here lies outside the perfect crystal's phonon bands (over 1% above their top, or in a gap and 2.5% clear of them), and has at least 30% of its kinetic energy on the light atoms and their neighbours. The defect's other atoms may have modes of their own, which are given apart, and only where they were calculated and lie over 2% above the bands. The point group is that of the atoms within about 3 Å of the defect, to 0.05 Å. Modes that it makes degenerate are given as one, at their mean, since the cell's shape and its k-points can split them, and can lower the point group too. Wavenumbers are harmonic unless they're called anharmonic, and are for each element's commonest isotope. Whether a mode shows in infrared absorption or Raman scattering isn't calculated. A light atom's force constants and own wavenumbers are with every other atom held, along its three principal axes, and aren't lines of a spectrum. Its quartiles are those of the wavenumbers among which its kinetic energy along that axis is shared once all atoms move. Inside the host's bands these are rough, since they rest mostly on the perfect crystal's force constants, and are no sharp lines. A small v is a vacancy.", "notes": ["In the search this charge was stable over less than 0.15 eV of Fermi levels in HSE06 and not stable in r²SCAN, so it may not occur in equilibrium.", "In the run with a net spin of 0 μB the energy stopped changing before the density was self-consistent, so that energy is rough."], "structure_in_r²SCAN": {"shape": "One C lies 0.84 Å from a 6-fold site of Al, with 3 O at 1.26 to 1.32 Å. One C lies 0.84 Å from a 6-fold site of Al, with 3 O at 1.26 to 1.32 Å. Those two atoms are 3.49 Å apart.", "point_group": "Ci", "atoms_Å": {"C#1": "0.000 0.000 0.000", "C#2": "-2.384 1.351 2.168", "O#3": "-0.636 1.087 -0.107", "O#4": "-1.747 0.265 2.274", "O#5": "-0.651 -1.143 0.051", "O#6": "-1.732 2.495 2.117", "O#7": "1.319 -0.017 0.016", "O#8": "-3.703 1.368 2.151", "O#9": "-3.132 2.690 -0.181", "O#10": "0.748 -1.339 2.348", "O#11": "-3.202 0.097 -0.166", "O#12": "0.818 1.254 2.334"}, "largest_force_left_eV/Å": 0.005}, "electrons_in_r²SCAN": {"net_spin_μB": 2, "moments_in_the_atoms'_spheres_μB": {"O#9": 0.49, "O#10": 0.49, "O#11": 0.16, "O#12": 0.16}, "least_gap_within_one_spin_at_the_k_point_eV": 0.3, "energies_of_other_net_spins_above_it_unrelaxed_eV": {"0 μB, with every electron paired (opposed spins weren't tried, and may lie lower)": 0.59, "4 μB": 5.09}}, "top_of_the_host's_phonon_bands_in_r²SCAN": "877 cm⁻¹, from the force constants of a perfect cell of 190 sites. Those lack the long-range field of the longest longitudinal optical waves, which may lie higher, or in a gap. Without that field a gap among the optical bands can also close, and a mode in it then isn't listed.", "local_modes": [{"r²SCAN_wavenumber_cm⁻¹": 1499, "degeneracy": 1, "lies": "71% above the host's phonon bands", "motion": "It's shared by C#1 and C#2.", "shares_of_its_kinetic_energy": {"C#1": 0.39, "C#2": 0.34, "O#3": 0.13, "O#4": 0.11}, "moves_for_a_longest_of_1": {"C#1": "0.52 -0.85 0.08", "C#2": "-0.50 0.79 -0.08", "O#3": "-0.25 0.43 -0.03", "O#4": "0.23 -0.40 0.03", "O#5": "-0.01 0.10 -0.01", "O#6": "0.01 -0.09 0.01", "O#7": "-0.11 0.07 0.00", "O#8": "0.10 -0.06 0.00"}, "changes_of_bonds_with_those_moves": {"C#2–O#4": 1.4, "C#2–O#6": -0.52, "C#2–O#8": -0.61, "C#1–O#3": 1.5, "C#1–O#5": -0.57, "C#1–O#7": -0.64}, "direction_of_C#1's_move": "85° from the c axis", "isotopes_in_r²SCAN": [{"change": "¹³C in place of ¹²C at C#2 and C#1", "wavenumber_cm⁻¹": 1457, "shift_cm⁻¹": -42.1}], "by_method_cm⁻¹": {"r²SCAN": 1499, "HSE06": 1546, "PBEsol": 1482, "RPBE": 1470}, "methods'_range_as_%_of_their_mean": 5.1}, {"r²SCAN_wavenumber_cm⁻¹": 1499, "degeneracy": 1, "lies": "71% above the host's phonon bands", "motion": "It's shared by C#1 and C#2.", "shares_of_its_kinetic_energy": {"C#2": 0.38, "C#1": 0.33, "O#4": 0.13, "O#3": 0.12}, "moves_for_a_longest_of_1": {"C#1": "-0.40 0.84 -0.10", "C#2": "-0.43 0.90 -0.11", "O#3": "0.22 -0.42 0.04", "O#4": "0.24 -0.45 0.04", "O#5": "-0.01 -0.11 0.02", "O#6": "-0.01 -0.12 0.02", "O#7": "0.07 -0.07 0.01", "O#8": "0.07 -0.07 0.01"}, "changes_of_bonds_with_those_moves": {"C#2–O#4": 1.51, "C#2–O#6": -0.68, "C#2–O#8": -0.52, "C#1–O#3": -1.41, "C#1–O#5": 0.64, "C#1–O#7": 0.48}, "direction_of_C#2's_move": "84° from the c axis", "isotopes_in_r²SCAN": [{"change": "¹³C in place of ¹²C at C#2 and C#1", "wavenumber_cm⁻¹": 1457, "shift_cm⁻¹": -41.7}], "by_method_cm⁻¹": {"r²SCAN": 1499, "HSE06": 1548, "PBEsol": 1479, "RPBE": 1467}, "methods'_range_as_%_of_their_mean": 5.4}, {"r²SCAN_wavenumber_cm⁻¹": 1308, "degeneracy": 1, "lies": "49% above the host's phonon bands", "motion": "It's shared by C#1 and C#2.", "shares_of_its_kinetic_energy": {"C#2": 0.39, "C#1": 0.36, "O#6": 0.06, "O#5": 0.05, "O#8": 0.05, "O#7": 0.05}, "moves_for_a_longest_of_1": {"C#1": "0.82 0.52 -0.01", "C#2": "-0.85 -0.53 0.01", "O#3": "-0.08 -0.06 0.00", "O#4": "0.08 0.06 0.00", "O#5": "-0.21 -0.25 0.01", "O#6": "0.22 0.26 -0.01", "O#7": "-0.30 -0.03 -0.01", "O#8": "0.31 0.04 0.01"}, "changes_of_bonds_with_those_moves": {"C#2–O#6": 1.21, "C#2–O#8": -1.15, "C#1–O#5": 1.17, "C#1–O#7": -1.11}, "direction_of_C#2's_move": "89° from the c axis", "isotopes_in_r²SCAN": [{"change": "¹³C in place of ¹²C at C#2 and C#1", "wavenumber_cm⁻¹": 1270, "shift_cm⁻¹": -38.3}], "by_method_cm⁻¹": {"r²SCAN": 1308, "HSE06": 1352, "PBEsol": 1311, "RPBE": 1295}, "methods'_range_as_%_of_their_mean": 4.4}, {"r²SCAN_wavenumber_cm⁻¹": 1307, "degeneracy": 1, "lies": "49% above the host's phonon bands", "motion": "It's shared by C#1 and C#2.", "shares_of_its_kinetic_energy": {"C#1": 0.39, "C#2": 0.36, "O#5": 0.06, "O#6": 0.06, "O#7": 0.05, "O#8": 0.04}, "moves_for_a_longest_of_1": {"C#1": "-0.90 -0.44 -0.01", "C#2": "-0.87 -0.42 -0.01", "O#3": "0.11 0.01 0.01", "O#4": "0.11 0.01 0.01", "O#5": "0.22 0.25 -0.01", "O#6": "0.22 0.25 -0.01", "O#7": "0.30 0.03 0.01", "O#8": "0.29 0.03 0.01"}, "changes_of_bonds_with_those_moves": {"C#2–O#4": 0.12, "C#2–O#6": 1.12, "C#2–O#8": -1.15, "C#1–O#3": -0.12, "C#1–O#5": -1.16, "C#1–O#7": 1.19}, "direction_of_C#1's_move": "90° from the c axis", "isotopes_in_r²SCAN": [{"change": "¹³C in place of ¹²C at C#2 and C#1", "wavenumber_cm⁻¹": 1269, "shift_cm⁻¹": -38.2}]}, {"r²SCAN_wavenumber_cm⁻¹": 1039, "degeneracy": 1, "lies": "18% above the host's phonon bands", "motion": "It's mostly a motion of other atoms, with under a tenth of its kinetic energy on C#2 and C#1.", "shares_of_its_kinetic_energy": {"O#5": 0.17, "O#7": 0.17, "O#6": 0.17, "O#8": 0.17, "O#3": 0.15, "O#4": 0.14}, "moves_for_a_longest_of_1": {"C#1": "-0.18 0.27 0.05", "C#2": "0.18 -0.27 -0.05", "O#3": "-0.39 0.84 -0.13", "O#4": "0.39 -0.83 0.13", "O#5": "-0.42 -0.91 0.03", "O#6": "0.42 0.90 -0.03", "O#7": "0.99 -0.13 -0.02", "O#8": "-0.98 0.12 0.01"}, "changes_of_bonds_with_those_moves": {"C#2–O#4": 0.6, "C#2–O#6": 1.14, "C#2–O#8": 1.16, "C#1–O#3": 0.61, "C#1–O#5": 1.14, "C#1–O#7": 1.17}, "isotopes_in_r²SCAN": [{"change": "¹³C in place of ¹²C at C#2 and C#1", "wavenumber_cm⁻¹": 1038, "shift_cm⁻¹": -1.2}]}, {"r²SCAN_wavenumber_cm⁻¹": 1033, "degeneracy": 1, "lies": "18% above the host's phonon bands", "motion": "It's mostly a motion of other atoms, with under a tenth of its kinetic energy on C#2 and C#1.", "shares_of_its_kinetic_energy": {"O#8": 0.17, "O#7": 0.17, "O#6": 0.17, "O#5": 0.16, "O#4": 0.14, "O#3": 0.14}, "moves_for_a_longest_of_1": {"C#1": "0.22 -0.27 0.00", "C#2": "0.22 -0.27 0.00", "O#3": "0.39 -0.80 0.11", "O#4": "0.39 -0.81 0.11", "O#5": "0.40 0.88 -0.04", "O#6": "0.40 0.88 -0.04", "O#7": "-0.98 0.13 0.02", "O#8": "-0.99 0.13 0.02"}, "changes_of_bonds_with_those_moves": {"C#2–O#4": 0.55, "C#2–O#6": 1.09, "C#2–O#8": 1.22, "C#1–O#3": -0.55, "C#1–O#5": -1.08, "C#1–O#7": -1.21}, "isotopes_in_r²SCAN": [{"change": "¹³C in place of ¹²C at C#2 and C#1", "wavenumber_cm⁻¹": 1032, "shift_cm⁻¹": -1.4}]}], "light_atoms_in_r²SCAN": [{"atom": "C#2", "neighbours_Å": {"O#4": 1.264, "O#6": 1.317, "O#8": 1.319}, "principal_axes": [{"axis": "-0.46 0.88 -0.10", "force_constant_eV/Å²": 74.5, "own_wavenumber_cm⁻¹": 1299, "quartiles_cm⁻¹": [800, 1500, 1500]}, {"axis": "0.89 0.46 0.00", "force_constant_eV/Å²": 58.9, "own_wavenumber_cm⁻¹": 1155, "quartiles_cm⁻¹": [850, 1310, 1310]}, {"axis": "-0.04 0.09 1.00", "force_constant_eV/Å²": 24.1, "own_wavenumber_cm⁻¹": 739, "quartiles_cm⁻¹": [720, 820, 840]}]}, {"atom": "C#1", "neighbours_Å": {"O#3": 1.264, "O#5": 1.317, "O#7": 1.319}, "principal_axes": [{"axis": "-0.46 0.88 -0.10", "force_constant_eV/Å²": 74.5, "own_wavenumber_cm⁻¹": 1299, "quartiles_cm⁻¹": [820, 1500, 1500]}, {"axis": "0.89 0.46 0.00", "force_constant_eV/Å²": 58.8, "own_wavenumber_cm⁻¹": 1155, "quartiles_cm⁻¹": [830, 1310, 1310]}, {"axis": "-0.04 0.09 1.00", "force_constant_eV/Å²": 24.1, "own_wavenumber_cm⁻¹": 739, "quartiles_cm⁻¹": [720, 820, 840]}]}], "bonds_by_method_Å": {"C#2–O#4": {"r²SCAN": 1.264, "HSE06": 1.258, "PBEsol": 1.271, "RPBE": 1.274}, "C#1–O#3": {"r²SCAN": 1.264, "HSE06": 1.258, "PBEsol": 1.271, "RPBE": 1.274}}, "host_crystal": {"primitive_cell_Å": ["-4.7596 0.0000 0.0000", "2.3798 -4.1219 0.0000", "-2.3798 1.3740 4.3321"], "supercell_matrices": {"80 sites": [[-2, -2, 0], [-2, 0, 0], [0, 0, -2]]}}, "run_times": ["r²SCAN relaxation, force constants and local modes, in VASP, in the small cell (80 atoms): 10,568 s on 16 vCPUs (AMD EPYC).", "HSE06 relaxation and displacements, in VASP, in the small cell (80 atoms): 3,860 s on 32 vCPUs (Intel Xeon).", "PBEsol relaxation and displacements, in VASP, in the small cell (80 atoms): 1,104 s on 16 vCPUs (AMD EPYC).", "RPBE relaxation and displacements, in VASP, in the small cell (80 atoms): 1,088 s on 16 vCPUs (Intel Xeon).", "r²SCAN single point at another spin, in VASP, in the small cell, 2 runs (80 atoms): 159 to 265 s each on 16 vCPUs (AMD EPYC)."]}